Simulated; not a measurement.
{"series": "Ru clusters on bare TiN(111), ending in Ti", "what_changes": "the number of atoms", "about": "These values are gathered from the members' own records, and the series may have further members that aren't given here. A pair of members is compared in the methods that have both. The methods disagree on it if two put it in opposite orders, each by more than any stated margin, and it's otherwise too close to tell if one is within that margin. Signs are counted likewise. A percentage is null where the mean size is within the margin. Agreement between methods doesn't show that they're right.", "quantities": [{"quantity": "binding of the last atom, against a lone adatom, in eV", "methods_and_checks": ["Slab DFT in our DFT code, on the lowest flat and heaped clusters that a search with learned potentials and DFT found. Each semilocal method relaxed those, and any hybrid's or VASP's values are single points. A positive binding is a gain. One that breaks or much stretches a bond of the slab counts as reacted, and is used only where no other was found, or where most clusters react. A cluster is heaped if an atom sits on top of others, or stands over 1.2 Å above one and clearly further from the slab, so an upright one counts. Any other is called flat, and can be tilted, puckered or even three-dimensional. Either may be a saddle. This method missed our own marks against measurements. In r²SCAN+rVV10, dimers' binding on metals had a median error of 47% (0.09 eV; always guessing the measured median gives 34%), too strong in 6 of 14, with the right sign in 10 of 11 changes over 0.1 eV. Lone atoms' binding, nearly all on metals, had a median error of 26% (0.53 eV; always guessing the measured median gives 15%), too strong in 21 of 26, with the right sign in 48 of 62 changes over 0.1 eV. Whether the flat cluster of six is the lower gave the observed wetting in 50 of 59 pairs, and wrongly said 'wets' in 9 and 'does not wet' in 0, while guessing that metals alone are wetted gets 50. No nitride, silica or passivated face was among these. The search can miss a form's lowest cluster, and the slab, its mesh or a sheet's cell can be too small. A search of twice the effort from another seed, on 25 random pairs whose surface mostly stays intact, ended over 0.1 eV lower for 8 of 129 structures and as much higher for 1 (by at most 1.2 eV, or 11% of that one's binding against free atoms). It found 6 forms that the first hadn't, and missed 3. With a denser mesh (and a metal one layer thicker) or a wider sheet, the binding per atom of 12 clusters of four against free atoms moved by at most 0.09 eV (2%). Heaped less flat moved by at most 0.11 eV (10% of its mean size), but for one case whose new search missed the lowest heap, by 2.0 eV."], "members": [{"member": "2 atoms", "note": "Its own record lists doubts.", "PBEsol": -0.02, "r²SCAN+rVV10": 0.02, "RPBE": -0.09}, {"member": "3 atoms", "note": "Its own record lists doubts.", "PBEsol": 0.05, "r²SCAN+rVV10": 0.15, "RPBE": 0.02}, {"member": "4 atoms", "note": "Its own record lists doubts.", "PBEsol": -0.09, "r²SCAN+rVV10": 0.08, "RPBE": -0.11}, {"member": "5 atoms", "note": "Its own record lists doubts.", "PBEsol": -0.09, "r²SCAN+rVV10": -0.1, "RPBE": -0.43}, {"member": "6 atoms", "note": "Its own record lists doubts.", "PBEsol": 0.23, "r²SCAN+rVV10": 0.36, "RPBE": 0.07}], "agreement": {"margin": 0.05, "all methods": {"on_each_member's_sign": {"agree": 2, "disagree": 1, "too_close_to_tell": 2}, "on_each_pair's_order": {"agree": 7, "disagree": 1, "too_close_to_tell": 2}}, "r²SCAN+rVV10 against PBEsol": {"on_each_member's_sign": {"agree": 2, "disagree": 1, "too_close_to_tell": 2}, "on_each_pair's_order": {"agree": 8, "disagree": 1, "too_close_to_tell": 1}, "mean_difference": 0.086, "mean_absolute_difference_as_percent_of_the_mean_size": 93.8, "mean_absolute_difference_in_changes_between_members_as_percent_of_their_mean_size": 57.7}, "RPBE against PBEsol": {"on_each_member's_sign": {"agree": 3, "disagree": 0, "too_close_to_tell": 2}, "on_each_pair's_order": {"agree": 7, "disagree": 0, "too_close_to_tell": 3}, "mean_difference": -0.124, "mean_absolute_difference_as_percent_of_the_mean_size": 129.2, "mean_absolute_difference_in_changes_between_members_as_percent_of_their_mean_size": 98.7}}}, {"quantity": "energy per atom over the bulk metal, in eV", "methods_and_checks": ["Slab DFT in our DFT code, on the lowest flat and heaped clusters that a search with learned potentials and DFT found. Each semilocal method relaxed those, and any hybrid's or VASP's values are single points. A positive binding is a gain. One that breaks or much stretches a bond of the slab counts as reacted, and is used only where no other was found, or where most clusters react. A cluster is heaped if an atom sits on top of others, or stands over 1.2 Å above one and clearly further from the slab, so an upright one counts. Any other is called flat, and can be tilted, puckered or even three-dimensional. Either may be a saddle. This method missed our own marks against measurements. In r²SCAN+rVV10, dimers' binding on metals had a median error of 47% (0.09 eV; always guessing the measured median gives 34%), too strong in 6 of 14, with the right sign in 10 of 11 changes over 0.1 eV. Lone atoms' binding, nearly all on metals, had a median error of 26% (0.53 eV; always guessing the measured median gives 15%), too strong in 21 of 26, with the right sign in 48 of 62 changes over 0.1 eV. Whether the flat cluster of six is the lower gave the observed wetting in 50 of 59 pairs, and wrongly said 'wets' in 9 and 'does not wet' in 0, while guessing that metals alone are wetted gets 50. No nitride, silica or passivated face was among these. The search can miss a form's lowest cluster, and the slab, its mesh or a sheet's cell can be too small. A search of twice the effort from another seed, on 25 random pairs whose surface mostly stays intact, ended over 0.1 eV lower for 8 of 129 structures and as much higher for 1 (by at most 1.2 eV, or 11% of that one's binding against free atoms). It found 6 forms that the first hadn't, and missed 3. With a denser mesh (and a metal one layer thicker) or a wider sheet, the binding per atom of 12 clusters of four against free atoms moved by at most 0.09 eV (2%). Heaped less flat moved by at most 0.11 eV (10% of its mean size), but for one case whose new search missed the lowest heap, by 2.0 eV."], "members": [{"member": "2 atoms", "note": "Its own record lists doubts.", "PBEsol": 0.39, "r²SCAN+rVV10": 0.33, "RPBE": 0.04}, {"member": "3 atoms", "note": "Its own record lists doubts.", "PBEsol": 0.37, "r²SCAN+rVV10": 0.28, "RPBE": 0.01}, {"member": "4 atoms", "note": "Its own record lists doubts.", "PBEsol": 0.4, "r²SCAN+rVV10": 0.28, "RPBE": 0.03}, {"member": "5 atoms", "note": "Its own record lists doubts.", "PBEsol": 0.41, "r²SCAN+rVV10": 0.31, "RPBE": 0.11}, {"member": "6 atoms", "note": "Its own record lists doubts.", "PBEsol": 0.37, "r²SCAN+rVV10": 0.25, "RPBE": 0.08}], "agreement": {"margin": 0.04, "all methods": {"on_each_member's_sign": {"agree": 2, "disagree": 0, "too_close_to_tell": 3}, "on_each_pair's_order": {"agree": 0, "disagree": 0, "too_close_to_tell": 10}}, "r²SCAN+rVV10 against PBEsol": {"on_each_member's_sign": {"agree": 5, "disagree": 0}, "on_each_pair's_order": {"agree": 0, "disagree": 0, "too_close_to_tell": 10}, "mean_difference": -0.098, "mean_absolute_difference_as_percent_of_the_mean_size": 25.3, "mean_absolute_difference_in_changes_between_members_as_percent_of_their_mean_size": null}, "RPBE against PBEsol": {"on_each_member's_sign": {"agree": 2, "disagree": 0, "too_close_to_tell": 3}, "on_each_pair's_order": {"agree": 0, "disagree": 0, "too_close_to_tell": 10}, "mean_difference": -0.334, "mean_absolute_difference_as_percent_of_the_mean_size": 86.1, "mean_absolute_difference_in_changes_between_members_as_percent_of_their_mean_size": null}}}]}